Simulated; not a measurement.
{"series": "Ti clusters on bare RuO₂(110)", "what_changes": "the number of atoms", "about": "These values are gathered from the members' own records, and the series may have further members that aren't given here. A pair of members is compared in the methods that have both. The methods disagree on it if two put it in opposite orders, each by more than any stated margin, and it's otherwise too close to tell if one is within that margin. Signs are counted likewise. A percentage is null where the mean size is within the margin. Agreement between methods doesn't show that they're right.", "quantities": [{"quantity": "energy per atom over the bulk metal, in eV", "methods_and_checks": ["Slab DFT in our DFT code, on the lowest flat and heaped clusters that a search with learned potentials and DFT found. Each semilocal method relaxed those, and any hybrid's or VASP's values are single points. A positive binding is a gain. One that breaks or much stretches a bond of the slab counts as reacted, and is used only where no other was found, or where most clusters react. A cluster is heaped if an atom sits on top of others, or stands over 1.2 Å above one and clearly further from the slab, so an upright one counts. Any other is called flat, and can be tilted, puckered or even three-dimensional. Either may be a saddle. This method missed our own marks against measurements. In r²SCAN+rVV10, dimers' binding on metals had a median error of 47% (0.09 eV; always guessing the measured median gives 34%), too strong in 6 of 14, with the right sign in 10 of 11 changes over 0.1 eV. Lone atoms' binding, nearly all on metals, had a median error of 26% (0.53 eV; always guessing the measured median gives 15%), too strong in 21 of 26, with the right sign in 48 of 62 changes over 0.1 eV. Whether the flat cluster of six is the lower gave the observed wetting in 50 of 59 pairs, and wrongly said 'wets' in 9 and 'does not wet' in 0, while guessing that metals alone are wetted gets 50. No nitride, silica or passivated face was among these. The search can miss a form's lowest cluster, and the slab, its mesh or a sheet's cell can be too small. A search of twice the effort from another seed, on 25 random pairs whose surface mostly stays intact, ended over 0.1 eV lower for 8 of 129 structures and as much higher for 1 (by at most 1.2 eV, or 11% of that one's binding against free atoms). It found 6 forms that the first hadn't, and missed 3. With a denser mesh (and a metal one layer thicker) or a wider sheet, the binding per atom of 12 clusters of four against free atoms moved by at most 0.09 eV (2%). Heaped less flat moved by at most 0.11 eV (10% of its mean size), but for one case whose new search missed the lowest heap, by 2.0 eV."], "members": [{"member": "2 atoms", "note": "The surface reacts, and a lower structure may well have been missed.", "PBEsol": -3.46, "r²SCAN+rVV10": -3.71, "RPBE": -3.38}, {"member": "3 atoms", "note": "The surface reacts, and a lower structure may well have been missed.", "PBEsol": -3.78, "r²SCAN+rVV10": -4.1, "RPBE": -3.92}], "agreement": {"margin": 0.04, "all methods": {"on_each_member's_sign": {"agree": 2, "disagree": 0}, "on_each_pair's_order": {"agree": 1, "disagree": 0}}, "r²SCAN+rVV10 against PBEsol": {"on_each_member's_sign": {"agree": 2, "disagree": 0}, "on_each_pair's_order": {"agree": 1, "disagree": 0}, "mean_difference": -0.285, "mean_absolute_difference_as_percent_of_the_mean_size": 7.9, "mean_absolute_difference_in_changes_between_members_as_percent_of_their_mean_size": 21.9}, "RPBE against PBEsol": {"on_each_member's_sign": {"agree": 2, "disagree": 0}, "on_each_pair's_order": {"agree": 1, "disagree": 0}, "mean_difference": -0.03, "mean_absolute_difference_as_percent_of_the_mean_size": 3.0, "mean_absolute_difference_in_changes_between_members_as_percent_of_their_mean_size": 68.8}}}]}